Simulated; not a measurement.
{"property": "how strain changes a point defect's energies", "host": "wurtzite ZnO", "formula": "ZnO", "defect": "Cu on a site of Zn paired with a vacancy of O", "symbol": "Cu_Zn–v_O", "method": "Plane-wave PAW DFT, in a supercell of 300 sites with one k-point at Γ, Gaussian smearing of 0.01 eV and no symmetry, at 0 K and without vibrations, dispersion or spin–orbit coupling. Each charge starts from its own lowest site, structure and spin, which a search of many sites, rebonded shapes and random moves had found in r²SCAN and HSE06, without strain and with an older build. HSE06 relaxed the atoms to 0.005 eV/Å without strain, and to 0.01 at each strain of the series. DD-r²SCAN, r²SCAN and HSEsol each moved the atoms again, without strain. Each method has its own lattice and elastic constants, and its cutoff's middle is 510 eV in HSE06, 570 eV in DD-r²SCAN, 570 eV in r²SCAN and 570 eV in HSEsol. DD-r²SCAN is a dielectric-dependent global hybrid on r²SCAN, whose 23.1% of exact exchange is the inverse of r²SCAN's optical permittivity. Each relaxed cell was searched for lower electronic states, with an open shell's net spin held. A strained one starts from the unstrained structure and magnetic order, so another form may come lower under strain. Dipoles come from the stress less the perfect supercell's, averaged over the defect's own symmetry. Charged formation energies have Kumagai and Oba's correction, with r²SCAN's static permittivity and its slope in the strain. Their dipoles take the band edge's own slope, in place of the program's estimated offset.", "known_error": "Against measurements, and as a share of their mean size, HSE06 missed the volumes of 12 dopants in Si, Ge, GaAs and diamond by 20% on average, the pressure shifts of 16 levels in Si, Ge, GaAs and InP by 19%, and the traceless dipoles of 6 defects in Si and diamond by 26%, with every clear sign right. Most of those levels' shifts are largely the band's own. No other host was checked, and so no oxide or nitride.", "definitions": "Strain and stress are positive in tension. The conventional cell's a lies along x and its b in the plane of x and y, and tensors are listed as xx, yy, zz, yz, xz and xy. The elastic dipole is minus the formation energy's slope in the strain, with the atoms' chemical potentials fixed. The relaxation volume is that energy's slope in the pressure, where 1 Å³ is 6.24 meV/GPa. It's the crystal's change of volume at a fixed number of sites. An atom's listed neighbours are only its nearest, and may leave out bonds that are over about a tenth longer. So these volumes and the series leave out the new site that a vacancy's atom may take elsewhere, which its formation volume and enthalpy would include. A charged defect's values depend on where its electrons go, and have the Fermi level tied to the valence band's top unless they name the conduction band. Where a strain splits either edge, dipoles and slopes take its mean, while the series takes the highest valence state and the lowest conduction one. Under biaxial strain the crystal is a film on the named plane with a free face, and under uniaxial stress a bar along the named direction with free sides, both by linear elasticity. Slopes are for the printed orientation under each equivalent plane or direction. The series takes at each sign the one that lowers the energy most, as if the defect could turn. Each charge is oriented and turned by itself, so the difference of two charges' printed slopes needn't be a level's. The values hold only for the printed form and its copies under the host's symmetry. Any form on an unlike site or along an unlike bond (basal instead of along c, or the reverse) wasn't strained, though it can lie close in energy and have slopes of the other sign.", "notes": ["r²SCAN has no value for the charge +1, since its spin was shared out differently.", "At a biaxial strain of -2% in HSE06, the charge +1 may have changed its form, as an atom moved 0.50 Å.", "At a biaxial strain of -1% in HSE06, the charge +1 may have changed its form, as an atom moved 0.45 Å."], "host_crystal": {"space_group": "P6_3mc", "a_b_c_Å": {"HSE06": [3.249, 3.249, 5.221], "DD-r²SCAN": [3.226, 3.226, 5.176], "r²SCAN": [3.236, 3.236, 5.211], "HSEsol": [3.215, 3.215, 5.167]}, "volume_per_atom_Å3": {"HSE06": 11.94, "DD-r²SCAN": 11.66, "r²SCAN": 11.81, "HSEsol": 11.57}, "bulk_modulus_GPa": {"HSE06": 145, "DD-r²SCAN": 158, "r²SCAN": 150, "HSEsol": 158}, "elastic_constants_in_HSE06_GPa": {"C11": 213, "C12": 121, "C13": 105, "C33": 219, "C44": 43, "C66": 46}, "band_gap_eV": {"HSE06": 2.52, "DD-r²SCAN": 3.41, "r²SCAN": 1.26, "HSEsol": 2.48}, "gap_under_pressure_meV_per_GPa": {"HSE06": 16.1, "DD-r²SCAN": 15.4, "r²SCAN": 10.3, "HSEsol": 14.6}, "dipole_to_add_per_unit_charge_for_the_conduction_band_in_HSE06_eV": [1.6, 1.6, 3.6, 0.0, 0.0, 0.0]}, "states": [{"charge": 2, "net_spin_μB": 1, "structure_in_HSE06": {"point_group_within_0.04_Å": "m", "in_words": "One Cu has 3 O at 1.86 to 1.89 Å, and lies 0.50 Å from a site of Zn, which in the perfect crystal has 4 neighbours at a mean 1.98 Å. A site of O, which in the perfect crystal has 4 neighbours at a mean 1.98 Å, is empty, with 3 Zn at 2.46 to 2.53 Å and 1 Cu at 2.48 Å from its middle. The host's other largest moves are Zn by 0.54 Å, Zn by 0.48 Å and Zn by 0.48 Å. The largest moments, in μB, are 0.73 on Cu and 0.10 on O.", "nearest_atoms_Å": ["Cu -1.03 0.59 0.34", "O -0.56 2.27 -0.30", "O -2.25 -0.65 -0.30", "O -0.62 0.36 2.18", "Zn 1.02 -2.92 0.45", "Zn 3.04 0.57 0.45", "Zn 1.03 -0.59 -2.87"]}, "Bader_charges_and_volumes_in_HSE06": "Cu +1.14 e and 14.1 Å³; the perfect host's O -1.31 e and 13.4 Å³; the perfect host's Zn +1.31 e and 10.4 Å³", "elastic_dipole_eV": {"HSE06": [13.9, 14.8, 8.1, 0.3, -0.6, 0.7], "DD-r²SCAN": [14.5, 15.4, 8.7, 0.3, -0.5, 0.8], "r²SCAN": [14.0, 14.9, 8.7, 0.4, -0.6, 0.7], "HSEsol": [14.5, 15.4, 8.5, 0.4, -0.6, 0.8]}, "relaxation_volume_Å3": {"HSE06": 13.4, "DD-r²SCAN": 12.9, "r²SCAN": 13.3, "HSEsol": 12.9}, "relaxation_volume_with_the_Fermi_level_at_the_conduction_band_Å3": {"HSE06": 18.6, "DD-r²SCAN": 17.8, "r²SCAN": 16.6, "HSEsol": 17.6}, "slopes_of_the_formation_energy": {"meV_per_%_of_biaxial_strain": {"(0 0 1)": {"HSE06": -210, "DD-r²SCAN": -209, "r²SCAN": -200, "HSEsol": -213}}, "meV_per_%_of_strain_under_uniaxial_stress": {"[1 0 0], [0 1 0]": {"HSE06": -53, "DD-r²SCAN": -51, "r²SCAN": -46, "HSEsol": -52}, "[1 1 0]": {"HSE06": -71, "DD-r²SCAN": -70, "r²SCAN": -65, "HSEsol": -72}}}}, {"charge": 1, "net_spin_μB": 0, "structure_in_HSE06": {"point_group_within_0.1_Å": "m", "in_words": "One Cu has 2 O at 1.89 Å and 1 O at 2.25 Å, and lies 0.56 Å from a site of Zn, which in the perfect crystal has 4 neighbours at a mean 1.98 Å. A site of O, which in the perfect crystal has 4 neighbours at a mean 1.98 Å, is empty, with 3 Zn at 2.42 to 2.49 Å and 1 Cu at 2.45 Å from its middle. The host's other largest moves are Zn by 0.51 Å, Zn by 0.45 Å and Zn by 0.45 Å.", "nearest_atoms_Å": ["Cu -1.04 0.60 0.23", "O -0.53 2.35 -0.25", "O -2.30 -0.72 -0.25", "O -0.58 0.34 2.41", "Zn 1.02 -2.89 0.56", "Zn 3.02 0.56 0.56", "Zn 1.01 -0.58 -2.71"]}, "Bader_charges_and_volumes_in_HSE06": "Cu +0.64 e and 16.9 Å³", "elastic_dipole_eV": {"HSE06": [10.9, 11.8, 8.3, 0.0, 0.0, 0.7], "DD-r²SCAN": [10.9, 11.8, 8.4, 0.0, 0.0, 0.8], "HSEsol": [11.1, 12.0, 8.4, 0.0, -0.1, 0.7]}, "relaxation_volume_Å3": {"HSE06": 11.4, "DD-r²SCAN": 10.4, "HSEsol": 10.6}, "relaxation_volume_with_the_Fermi_level_at_the_conduction_band_Å3": {"HSE06": 13.9, "DD-r²SCAN": 12.9, "HSEsol": 13.0}, "slopes_of_the_formation_energy": {"meV_per_%_of_biaxial_strain": {"(0 0 1)": {"HSE06": -147, "DD-r²SCAN": -141, "HSEsol": -146}}, "meV_per_%_of_strain_under_uniaxial_stress": {"[1 0 0], [0 1 0]": {"HSE06": -35, "DD-r²SCAN": -32, "HSEsol": -34}, "[1 1 0]": {"HSE06": -54, "DD-r²SCAN": -51, "HSEsol": -52}}}}, {"charge": -1, "net_spin_μB": 0, "structure_in_HSE06": {"point_group_within_0.1_Å": "m", "in_words": "One Cu has 3 O at 2.16 to 2.19 Å and 3 Zn at 2.60 to 2.61 Å, and lies 0.52 Å from a site of Zn, which in the perfect crystal has 4 neighbours at a mean 1.98 Å. A site of O, which in the perfect crystal has 4 neighbours at a mean 1.98 Å, is empty, with 1 Cu at 1.46 Å and 3 Zn at 1.75 to 1.76 Å from its middle.", "nearest_atoms_Å": ["Cu 0.00 -0.69 0.24", "Zn 1.45 1.48 0.34", "Zn -1.45 1.48 0.34", "Zn 0.00 0.64 -1.99", "O 0.00 -1.16 2.35", "O 1.61 -2.08 -0.24", "O -1.61 -2.08 -0.24"]}, "Bader_charges_and_volumes_in_HSE06": "Cu +0.38 e and 14.0 Å³", "elastic_dipole_eV": {"HSE06": [-9.7, -11.0, -8.1, 0.7, 0.0, 0.0], "DD-r²SCAN": [-11.3, -12.5, -9.6, 0.7, 0.0, 0.0], "r²SCAN": [-12.0, -13.6, -10.4, 0.9, 0.0, 0.0], "HSEsol": [-11.3, -12.6, -9.6, 0.7, 0.0, 0.0]}, "relaxation_volume_Å3": {"HSE06": -10.6, "DD-r²SCAN": -11.3, "r²SCAN": -12.8, "HSEsol": -11.3}, "relaxation_volume_with_the_Fermi_level_at_the_conduction_band_Å3": {"HSE06": -13.1, "DD-r²SCAN": -13.7, "r²SCAN": -14.4, "HSEsol": -13.7}, "slopes_of_the_formation_energy": {"meV_per_%_of_biaxial_strain": {"(0 0 1)": {"HSE06": 131, "DD-r²SCAN": 140, "r²SCAN": 151, "HSEsol": 142}}, "meV_per_%_of_strain_under_uniaxial_stress": {"[1 0 0]": {"HSE06": 27, "DD-r²SCAN": 29, "r²SCAN": 28, "HSEsol": 30}, "[1 1 0], [0 1 0]": {"HSE06": 41, "DD-r²SCAN": 43, "r²SCAN": 46, "HSEsol": 43}}}}], "levels": [{"transition": "(+2/+1)", "above_the_valence_band_eV": {"HSE06": 1.62, "DD-r²SCAN": 2.18, "HSEsol": 1.51}, "growth_of_its_distance_from_the_valence_band_meV_per_GPa": {"HSE06": -13, "DD-r²SCAN": -16, "HSEsol": -14}, "growth_of_its_distance_from_the_conduction_band_meV_per_GPa": {"HSE06": 29, "DD-r²SCAN": 31, "HSEsol": 29}}, {"transition": "(+1/-1)", "above_the_valence_band_eV": {"HSE06": 2.01, "DD-r²SCAN": 2.33, "HSEsol": 1.88}, "growth_of_its_distance_from_the_valence_band_meV_per_GPa": {"HSE06": -68, "DD-r²SCAN": -68, "HSEsol": -68}, "growth_of_its_distance_from_the_conduction_band_meV_per_GPa": {"HSE06": 85, "DD-r²SCAN": 83, "HSEsol": 83}}], "agreement_of_the_methods": "Each of the defect's volumes and slopes has 3 to 4 methods. Of the 19 that aren't close to zero, they agree on every sign, and their range is a median 8% of the largest size. They agree on the order of the charges' volumes.", "series_in_HSE06": {"hydrostatic_pressure": {"volume_change_%": [-1.5, 0.0, 1.5], "pressure_GPa": [2.25, 0.0, -2.1], "band_gap_eV": [2.559, 2.524, 2.489], "charge_+2": {"change_in_formation_energy_meV": [178, 0, -182], "the_same_at_the_conduction_band_meV": [248, 0, -252], "mean_distance_from_Cu_to_its_3_nearest_O_Å": [1.861, 1.868, 1.875], "mean_distance_from_an_empty_site_of_O_to_its_neighbours_Å": [2.447, 2.479, 2.509]}, "charge_+1": {"change_in_formation_energy_meV": [148, 0, -159], "the_same_at_the_conduction_band_meV": [183, 0, -194], "mean_distance_from_Cu_to_its_2_nearest_O_Å": [1.895, 1.888, 1.882], "mean_distance_from_an_empty_site_of_O_to_its_neighbours_Å": [2.4, 2.447, 2.488]}, "charge_-1": {"change_in_formation_energy_meV": [-154, 0, 134], "mean_distance_from_Cu_to_its_3_nearest_O_Å": [2.156, 2.178, 2.201], "mean_distance_from_an_empty_site_of_O_to_its_neighbours_Å": [1.655, 1.677, 1.7]}, "(+2/+1)_above_the_valence_band_eV": [1.587, 1.617, 1.64], "(+1/-1)_above_the_valence_band_eV": [1.863, 2.014, 2.161]}, "biaxial_strain_on_(0 0 1)": {"strain_%": [-2.0, -1.0, 0.0, 1.0, 2.0], "stress_GPa": [-4.88, -2.39, 0.0, 2.27, 4.43], "volume_change_per_unit_strain": 1.04, "band_gap_eV": [2.508, 2.519, 2.524, 2.523, 2.516], "rise_of_the_valence_top_beyond_its_mean_slope_meV": [2, 1, 0, 1, 3], "charge_+2": {"change_in_formation_energy_meV": [384, 201, 0, -218, -451], "the_same_at_the_conduction_band_meV": [352, 191, 0, -220, -467], "mean_distance_from_Cu_to_its_3_nearest_O_Å": [1.861, 1.864, 1.868, 1.873, 1.877], "mean_distance_from_an_empty_site_of_O_to_its_neighbours_Å": [2.43, 2.455, 2.479, 2.504, 2.528]}, "charge_+1": {"change_in_formation_energy_meV": [173, 106, 0, -157, -331], "the_same_at_the_conduction_band_meV": [157, 101, 0, -158, -339], "mean_distance_from_Cu_to_its_2_nearest_O_Å": [2.003, 2.001, 1.888, 1.886, 1.887], "mean_distance_from_an_empty_site_of_O_to_its_neighbours_Å": [2.35, 2.386, 2.447, 2.486, 2.523]}, "charge_-1": {"change_in_formation_energy_meV": [-283, -136, 0, 124, 231], "mean_distance_from_Cu_to_its_3_nearest_O_Å": [2.144, 2.16, 2.178, 2.198, 2.22], "mean_distance_from_an_empty_site_of_O_to_its_neighbours_Å": [1.65, 1.663, 1.677, 1.693, 1.711]}, "(+2/+1)_above_the_valence_band_eV": [1.405, 1.521, 1.617, 1.678, 1.736], "(+1/-1)_above_the_valence_band_eV": [1.787, 1.893, 2.014, 2.155, 2.295]}, "uniaxial_stress_along_[1 0 0]_unless_another_is_named": {"strain_%": [-1.0, 0.0, 1.0], "stress_GPa": [-1.33, 0.0, 1.3], "volume_change_per_unit_strain": 0.29, "band_gap_eV": [2.506, 2.524, 2.507], "rise_of_the_valence_top_beyond_its_mean_slope_meV": [17, 0, 16], "charge_+2": {"direction": ["[1 0 0]", null, "[1 1 0]"], "change_in_formation_energy_meV": [84, 0, -42], "the_same_at_the_conduction_band_meV": [48, 0, -76], "mean_distance_from_Cu_to_its_3_nearest_O_Å": [1.868, 1.868, 1.871], "mean_distance_from_an_empty_site_of_O_to_its_neighbours_Å": [2.472, 2.479, 2.485]}, "charge_+1": {"direction": ["[1 0 0]", null, "[1 1 0]"], "change_in_formation_energy_meV": [49, 0, -40], "the_same_at_the_conduction_band_meV": [31, 0, -57], "mean_distance_from_Cu_to_its_2_nearest_O_Å": [1.892, 1.888, 1.889], "mean_distance_from_an_empty_site_of_O_to_its_neighbours_Å": [2.432, 2.447, 2.453]}, "charge_-1": {"direction": ["[1 1 0]", null, "[1 0 0]"], "change_in_formation_energy_meV": [-59, 0, 10], "mean_distance_from_Cu_to_its_3_nearest_O_Å": [2.173, 2.178, 2.182], "mean_distance_from_an_empty_site_of_O_to_its_neighbours_Å": [1.673, 1.677, 1.682]}, "(+2/+1)_above_the_valence_band_eV": [1.582, 1.617, 1.619], "(+1/-1)_above_the_valence_band_eV": [1.961, 2.014, 2.039]}}, "run_times": ["HSE06 relaxation and search for lower states of the perfect supercell, in the DFT code (300 atoms): 42 s on one H200.", "HSE06 relaxation and search for lower states, in the DFT code, 2 runs (299 atoms): 59 to 60 s each on one H200.", "HSE06 relaxations and searches for lower states under strain of the perfect supercell, in the DFT code, 4 runs (300 atoms): 83 to 149 s each on one H200.", "HSE06 relaxations and searches for lower states under strain, in the DFT code, 3 runs (299 atoms): 349 to 413 s each on one H200.", "HSE06 relaxation and search for lower states, in the DFT code (299 atoms): 60 s on one H100.", "DD-r²SCAN relaxation and search for lower states of the perfect supercell, in the DFT code (300 atoms): 66 s on one H200.", "DD-r²SCAN relaxation and search for lower states, in the DFT code, 3 runs (299 atoms): 82 to 93 s each on one H200.", "r²SCAN relaxation and search for lower states of the perfect supercell, in the DFT code (300 atoms): 86 s on 32 vCPUs (AMD EPYC).", "r²SCAN relaxation and search for lower states, in the DFT code, 3 runs (299 atoms): 250 to 441 s each on 32 vCPUs (AMD EPYC).", "HSEsol relaxation and search for lower states of the perfect supercell, in the DFT code (300 atoms): 69 s on one H100.", "HSEsol relaxation and search for lower states, in the DFT code (299 atoms): 87 s on one H100.", "HSEsol relaxation and search for lower states, in the DFT code, 2 runs (299 atoms): 70 to 76 s each on one H200."]}